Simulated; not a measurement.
{"material": "P6₃mc BeO(11-20) on I23 Bi₁₂GeO₂₀(100)", "family": "junctions of semiconductors and insulators", "design": {"substrate": "Bi12GeO20", "film": "BeO", "fit": 1}, "method": "One abrupt interface between two stoichiometric slabs in vacuum, at 0 K, with the film strained to the substrate. Indices are on the axes of each space group's standard setting. Each crystal was relaxed beforehand in r²SCAN+rVV10 in VASP. The learned potential PET-MAD ranked its faces and endings, and with D3 chose the arrangement, and but for magnetic metals and some other magnets set the film's thinning and inner displacements and each slab's far face, which DFT holds as they are. r²SCAN+rVV10 in our DFT code (PAW, 480 eV, dipole correction) relaxed up to 6 Å on each side of the interface, and the same atoms of each slab alone, for up to three pairs of endings. The values are those of the pair with the highest work of separation less the cost of its two cuts, which is the potential's less what the bare slabs gain in DFT. That pair's bare substrate is then looked up in a table, made once beforehand, of the slabs that this library's calculations relaxed for the same cut of that face. The lowest in the same cell and on the same k-mesh is taken, unless one on another mesh, or in a smaller cell that tiles this one, is clearly lower. Any with more paired anions is passed over. The table's slab is run as it stands, in this cell and on this k-mesh, and here it's 0.13 J/m² lower than the search's own. So the work of separation, the substrate's bare levels and the dipole are that slab's. The bare film is the search's own, and may not be its lowest. The field that carries the joined cell's band edges to the interface is still fitted with the search's own slab. Band edges are those of the unstrained bulk crystals in HSE06, plus any spin–orbit shift, lined up by the atoms' potentials in each slab's middle, and followed to the interface along any field there. The spin–orbit shifts of Bi₁₂GeO₂₀ are HSE06's own, on that build. They're how far the whole zone's edges move, against the mean potential, when the coupling is turned on.", "check_against_measurements": {"summary": "The valence offsets were compared with published measurements on 103 pairs, whatever face was measured, and the conduction offsets on 40, many of them derived from measured gaps. They were 0.91 and 0.93 eV off (root mean square). Half of the valence offsets were within 0.38 eV, but 19 missed by over 1 eV, and the worst by 3.9 eV. Sorted afterwards, those with a face that is said to be made neutral by a partly filled plane, or with a warning of a field, did no better than predicting no change, and those with a gap of over 6 eV were about 1.2 eV off. The work and the dipole are unchecked. About a fifth of the library was added after this comparison: most of its magnets, ordered alloys and semimetals, every crystal of over 24 atoms, and those with Pr, Nd or a noble gas.", "properties": {"valence offset": {"bar": "missed, with a mean error in a change of 0.92 eV, against a bar of 0.35 and 1.76 for predicting no change", "least_change_taken_as_resolved": "0.95 eV"}, "conduction offset": {"bar": "missed, with a mean error in a change of 0.70 eV, against a bar of 0.35 and 1.42 for predicting no change", "least_change_taken_as_resolved": "0.95 eV"}}}, "warnings": ["Only those faces of Bi₁₂GeO₂₀ that have small cells were tried, so it may have one of lower energy.", "Nothing tests how far the two crystals would react in time, or whether this interface could be grown. Other faces, endings or oxygen contents can give very different values."], "caution": "Some of these results are doubtful; see the notes after them.", "substrate": {"formula": "Bi12GeO20", "space_group": "I23", "lattice_lengths_A": [10.113, 10.113, 10.113], "face": "(100)", "cells_in_the_ending": 1, "outer_planes_before_relaxing": "O₂, Bi₄O₂ at 0.5 Å, O₄ at 1.2 Å, Bi₄O₂ at 1.8 Å", "on_the_relaxed_bare_face": "each element's outermost atom lies at a depth of 0.0 Å for Bi, 0.3 Å for O and 3.9 Å for Ge", "hse06_gap_eV": 3.22, "r2scan_rvv10_gap_without_spin_orbit_coupling_eV": 2.82, "spin_orbit_coupling_included": true, "bare_ionisation_energy_eV": 5.65, "bare_electron_affinity_eV": 2.43}, "film": {"formula": "BeO", "space_group": "P6_3mc", "lattice_lengths_A": [2.689, 2.689, 4.366], "face": "(11-20)", "cells_in_the_ending": 1, "outer_planes_before_relaxing": "Be₂O₂, Be₂O₂ at 1.3 Å, Be₂O₂ at 2.7 Å", "on_the_relaxed_bare_face": "each element's outermost atom lies at a depth of 0.0 Å for O and 0.2 Å for Be", "note": "The lattice lengths are the unstrained crystal's, and the bare levels the strained film's.", "hse06_gap_eV": 9.59, "r2scan_rvv10_gap_without_spin_orbit_coupling_eV": 8.51, "spin_orbit_coupling_included": false, "bare_ionisation_energy_eV": 8.57, "bare_electron_affinity_eV": -1.02}, "fit": "5 cells of BeO(11-20) on 1 of Bi₁₂GeO₂₀(100), with [2-201] along [001], in 102.3 Å² and 372 atoms; the film is strained by +3.6% and −2.9% in the plane and +0.4% along its normal", "values": {"valence_offset_eV": -1.06, "conduction_offset_eV": 5.32, "work_of_separation_J_per_m2": 1.02, "shortest_distance_across_A": 1.6, "interface_dipole_eV": 1.87, "alignment": "straddling (type I), with the lower conduction edge in Bi₁₂GeO₂₀ and the higher valence edge in Bi₁₂GeO₂₀"}, "standard_errors": {}, "definitions": {"valence_offset_eV": "The film's valence edge less the substrate's.", "conduction_offset_eV": "The film's conduction edge less the substrate's.", "work_of_separation_J_per_m2": "The energy to part the interface into two relaxed slabs, with the film still strained.", "shortest_distance_across_A": "The shortest distance between an atom of the substrate and one of the film.", "interface_dipole_eV": "How far joining raises the film's levels against the substrate's, from where a common vacuum level puts them."}, "search": ["the learned potential PET-MAD, with D3's dispersion, relaxed 64 placings of 2 pairs of endings, and has a work of separation of 1.25 J/m² for this one, against its own bare slabs", "Bi₁₂GeO₂₀ ends, before relaxing and in one cell of its face, in O₂, Bi₄O₂ at 0.5 Å, O₄ at 1.2 Å, Bi₄O₂ at 1.8 Å", "BeO ends, before relaxing and in one cell of its face, in Be₂O₂, Be₂O₂ at 1.3 Å, Be₂O₂ at 2.7 Å"], "other_endings": ["with Bi₁₂GeO₂₀ ending in O₂, Bi₂GeO₄ at 1.0 Å, Bi₂ at 1.2 Å, O₂ at 2.0 Å, the search's own cells rank 0.37 J/m² behind in the same DFT, and that pair was taken no further"], "bonding": "shortest distance across 1.60 Å (Be–O, the film's atom first); contacts within 1.17 times their covalent radii and 0.7 Å of both atoms' shortest: Be–O 7.8 per nm² at 1.60–1.78 Å, O–Bi 3.9 per nm² at 2.22–2.50 Å, Be–Bi 2.0 per nm² at 2.77–2.85 Å", "structure": {"cell_A": [[10.113, 0.0, 0.0], [0.0, 10.113, 0.0], [0.0, 0.0, 50.4]], "symbols": "O O Bi Bi O O Ge O O Bi Bi O O O O Bi Bi Bi Bi O O O O O O O O Bi Bi Bi Bi O O O O Bi Bi O O Ge O O Bi Bi O O O O Bi Bi Bi Bi O O O O O O O O Bi Bi Bi Bi O O O O Bi Bi O O Ge O O Bi Bi O O O O Bi Bi Bi Bi O O O O O O O O Bi Bi Bi Bi O O O O Bi Bi O O Ge O O Bi Bi O O O O Bi Bi Bi Bi O O O O O O O O Bi Bi Bi Bi O O Be Be O O Be Be O O Be Be O O Be Be O O Be Be O O Be Be O O Be Be O O Be Be O O Be Be O O Be Be O O Be Be O O Be Be O O Be Be O O Be Be O O Be Be O O Be Be O O Be Be O O Be Be O O Be Be O O Be Be O O Be Be O O Be Be O O Be Be O O Be Be O O Be Be O O Be Be O O Be Be O O Be Be O O Be Be O O Be Be O O Be Be O O Be Be O O Be Be O O Be Be O O Be Be O O Be Be O O Be Be O O Be Be O O Be Be O O Be Be O O Be Be O O Be Be O O Be Be O O Be Be O O Be Be O O Be Be O O Be Be O O Be Be O O Be Be O O Be Be O O Be Be O O Be Be O O Be Be O O Be Be O O Be Be O O Be Be O O Be Be O O Be Be O O Be Be O O Be Be O O", "substrate_atoms": 132, "positions_from_the_learned_potential_A": [[8.97, 1.0, 7.3], [1.14, 9.11, 7.3], [8.58, 6.89, 8.51], [1.54, 3.21, 8.51], [6.22, 2.24, 8.19], [3.9, 7.87, 8.2], [0.0, 10.11, 8.13], [3.36, 2.31, 8.7], [6.75, 7.79, 8.7], [1.97, 7.25, 8.13], [8.15, 2.86, 8.13], [9.19, 9.02, 9.2], [0.92, 1.1, 9.21], [2.46, 5.1, 9.36], [7.65, 5.0, 9.36], [3.31, 10.02, 9.83], [6.8, 0.09, 9.83], [4.95, 3.21, 9.78], [5.17, 6.89, 9.78], [1.92, 8.06, 10.11], [8.2, 2.05, 10.11], [9.6, 6.61, 10.45], [0.51, 3.51, 10.45], [4.98, 8.79, 10.7], [5.13, 1.32, 10.69], [6.86, 6.84, 11.4], [3.25, 3.27, 11.4], [9.95, 1.7, 11.38], [0.16, 8.41, 11.38], [8.11, 5.15, 11.42], [2.0, 4.96, 11.42], [7.62, 9.94, 11.78], [2.49, 0.17, 11.78], [3.97, 6.05, 12.18], [6.15, 4.06, 12.19], [3.29, 1.82, 13.03], [6.83, 8.29, 13.03], [1.35, 7.56, 13.05], [8.76, 2.56, 13.05], [5.06, 5.06, 13.18], [8.76, 7.56, 13.3], [1.35, 2.56, 13.3], [6.83, 1.82, 13.33], [3.29, 8.29, 13.33], [4.03, 4.03, 14.2], [6.08, 6.08, 14.2], [7.61, 0.12, 14.53], [2.5, 9.99, 14.53], [8.29, 4.9, 14.95], [1.82, 5.21, 14.95], [9.96, 8.34, 15.0], [0.15, 1.77, 15.0], [7.04, 3.08, 15.16], [3.08, 7.04, 15.16], [4.93, 1.35, 15.68], [5.18, 8.76, 15.68], [9.99, 3.71, 15.73], [0.12, 6.4, 15.73], [1.98, 1.98, 16.25], [8.13, 8.13, 16.25], [4.9, 6.83, 16.41], [5.21, 3.29, 16.41], [3.23, 0.15, 16.46], [6.88, 9.96, 16.46], [2.56, 4.93, 16.88], [7.56, 5.18, 16.88], [9.09, 1.02, 17.21], [1.02, 9.09, 17.21], [8.34, 6.88, 18.08], [1.77, 3.23, 18.08], [6.4, 2.5, 18.11], [3.71, 7.61, 18.11], [0.0, 0.0, 18.23], [3.71, 2.5, 18.36], [6.4, 7.61, 18.36], [1.77, 6.88, 18.39], [8.34, 3.23, 18.39], [9.09, 9.09, 19.26], [1.02, 1.02, 19.26], [2.56, 5.18, 19.58], [7.56, 4.93, 19.58], [3.23, 9.96, 20.0], [6.88, 0.15, 20.0], [4.9, 3.29, 20.06], [5.21, 6.83, 20.06], [1.98, 8.13, 20.21], [8.13, 1.98, 20.21], [9.99, 6.4, 20.73], [0.12, 3.71, 20.73], [4.93, 8.76, 20.79], [5.18, 1.35, 20.79], [7.04, 7.04, 21.31], [3.08, 3.08, 21.31], [9.96, 1.77, 21.46], [0.15, 8.34, 21.46], [8.29, 5.21, 21.52], [1.82, 4.9, 21.52], [7.6, 9.93, 21.95], [2.52, 0.2, 21.97], [4.13, 6.21, 22.1], [5.98, 3.94, 22.12], [3.3, 1.92, 23.19], [6.84, 8.19, 23.2], [1.39, 7.54, 23.0], [8.78, 2.51, 23.09], [5.07, 5.09, 23.08], [8.75, 7.54, 23.79], [1.4, 2.62, 23.77], [6.91, 1.71, 23.33], [3.25, 8.4, 23.28], [3.82, 4.37, 24.07], [6.3, 5.89, 24.03], [7.27, 10.11, 24.69], [2.92, 0.03, 24.64], [8.08, 4.69, 25.9], [1.87, 5.58, 25.42], [9.26, 8.18, 25.84], [0.57, 1.86, 25.64], [7.17, 2.69, 25.32], [2.85, 7.42, 25.23], [5.38, 1.33, 26.91], [4.46, 8.61, 26.93], [9.64, 3.4, 26.7], [0.24, 6.47, 26.59], [2.31, 2.22, 26.7], [7.54, 7.43, 26.68], [5.18, 6.69, 26.23], [4.53, 3.21, 26.25], [2.66, 9.45, 26.64], [7.35, 0.95, 26.64], [3.48, 5.36, 26.81], [6.16, 4.54, 26.92], [1.03, 1.2, 42.93], [9.17, 7.79, 42.93], [1.58, 9.89, 43.1], [9.98, 6.5, 43.1], [8.93, 0.24, 41.83], [1.15, 8.99, 41.83], [9.67, 8.82, 41.8], [1.93, 7.48, 41.8], [0.83, 1.24, 40.43], [9.26, 7.98, 40.43], [1.57, 9.83, 40.44], [10.03, 6.47, 40.44], [8.92, 0.22, 39.1], [1.17, 8.99, 39.1], [9.66, 8.82, 39.1], [1.93, 7.48, 39.1], [0.83, 1.24, 37.75], [9.26, 7.98, 37.75], [1.57, 9.83, 37.75], [10.02, 6.47, 37.75], [8.92, 0.22, 36.4], [1.17, 8.99, 36.4], [9.66, 8.82, 36.4], [1.93, 7.48, 36.4], [0.83, 1.24, 35.05], [9.26, 7.98, 35.05], [1.57, 9.83, 35.05], [10.02, 6.47, 35.05], [8.92, 0.22, 33.7], [1.17, 8.99, 33.7], [9.66, 8.82, 33.7], [1.93, 7.48, 33.7], [0.83, 1.25, 32.37], [9.25, 7.95, 32.37], [1.57, 9.84, 32.38], [10.03, 6.46, 32.35], [8.93, 0.23, 31.09], [1.16, 8.97, 31.1], [9.66, 8.8, 31.03], [1.93, 7.47, 31.01], [0.83, 1.27, 29.67], [9.22, 7.92, 29.68], [1.55, 9.82, 29.73], [10.01, 6.48, 29.61], [9.17, 0.18, 28.7], [1.04, 8.74, 28.74], [9.67, 8.87, 28.38], [1.89, 7.54, 28.36], [7.1, 9.29, 42.93], [5.13, 5.77, 42.93], [7.65, 7.87, 43.1], [5.93, 4.48, 43.1], [4.88, 8.33, 41.83], [7.22, 6.97, 41.83], [5.62, 6.8, 41.8], [8.0, 5.46, 41.8], [6.9, 9.33, 40.43], [5.21, 5.95, 40.43], [7.64, 7.8, 40.44], [5.98, 4.45, 40.44], [4.87, 8.31, 39.1], [7.23, 6.97, 39.1], [5.62, 6.79, 39.1], [8.0, 5.46, 39.1], [6.9, 9.33, 37.75], [5.21, 5.96, 37.75], [7.64, 7.81, 37.75], [5.98, 4.45, 37.75], [4.87, 8.31, 36.4], [7.23, 6.97, 36.4], [5.62, 6.79, 36.4], [8.0, 5.46, 36.4], [6.9, 9.33, 35.05], [5.21, 5.96, 35.05], [7.64, 7.81, 35.05], [5.98, 4.45, 35.05], [4.87, 8.31, 33.7], [7.23, 6.97, 33.7], [5.62, 6.79, 33.7], [8.0, 5.46, 33.7], [6.89, 9.32, 32.38], [5.21, 5.96, 32.35], [7.64, 7.79, 32.35], [5.97, 4.45, 32.36], [4.88, 8.31, 31.03], [7.23, 6.95, 30.99], [5.62, 6.79, 31.01], [8.0, 5.45, 30.98], [6.93, 9.33, 29.72], [5.2, 5.96, 29.64], [7.65, 7.79, 29.64], [5.95, 4.44, 29.66], [5.03, 8.44, 28.42], [7.31, 6.92, 28.25], [5.66, 6.89, 28.37], [8.0, 5.42, 28.29], [3.05, 7.26, 42.93], [1.08, 3.75, 42.93], [3.6, 5.84, 43.1], [1.88, 2.45, 43.1], [0.84, 6.3, 41.83], [3.18, 4.95, 41.83], [1.58, 4.77, 41.8], [3.96, 3.44, 41.8], [2.85, 7.3, 40.43], [1.16, 3.93, 40.43], [3.59, 5.78, 40.44], [1.94, 2.42, 40.44], [0.83, 6.29, 39.1], [3.19, 4.95, 39.1], [1.57, 4.77, 39.1], [3.95, 3.44, 39.1], [2.85, 7.3, 37.75], [1.17, 3.93, 37.75], [3.6, 5.78, 37.75], [1.93, 2.42, 37.75], [0.83, 6.29, 36.4], [3.19, 4.95, 36.4], [1.57, 4.77, 36.4], [3.95, 3.44, 36.4], [2.85, 7.3, 35.05], [1.17, 3.93, 35.05], [3.6, 5.78, 35.05], [1.93, 2.42, 35.05], [0.83, 6.29, 33.7], [3.19, 4.95, 33.7], [1.57, 4.77, 33.7], [3.95, 3.44, 33.7], [2.85, 7.29, 32.36], [1.16, 3.95, 32.35], [3.59, 5.78, 32.35], [1.93, 2.44, 32.36], [0.83, 6.28, 30.98], [3.18, 4.95, 30.99], [1.56, 4.77, 30.99], [3.95, 3.44, 31.01], [2.87, 7.3, 29.63], [1.14, 3.97, 29.59], [3.6, 5.79, 29.62], [1.91, 2.43, 29.64], [0.87, 6.28, 28.25], [3.09, 4.89, 28.33], [1.53, 4.85, 28.34], [3.89, 3.39, 28.36], [9.12, 5.24, 42.93], [7.15, 1.73, 42.93], [9.67, 3.82, 43.1], [7.95, 0.43, 43.1], [6.9, 4.28, 41.83], [9.24, 2.92, 41.83], [7.64, 2.75, 41.8], [10.02, 1.41, 41.8], [8.92, 5.28, 40.43], [7.23, 1.91, 40.43], [9.66, 3.76, 40.44], [8.01, 0.4, 40.44], [6.9, 4.27, 39.1], [9.26, 2.92, 39.1], [7.64, 2.75, 39.1], [10.02, 1.41, 39.1], [8.92, 5.28, 37.75], [7.23, 1.91, 37.75], [9.66, 3.76, 37.75], [8.0, 0.4, 37.75], [6.9, 4.27, 36.4], [9.26, 2.92, 36.4], [7.64, 2.75, 36.4], [10.02, 1.41, 36.4], [8.92, 5.28, 35.05], [7.23, 1.91, 35.05], [9.66, 3.76, 35.05], [8.0, 0.4, 35.05], [6.9, 4.27, 33.7], [9.26, 2.92, 33.7], [7.64, 2.75, 33.7], [10.02, 1.41, 33.7], [8.91, 5.28, 32.34], [7.23, 1.92, 32.36], [9.66, 3.77, 32.35], [8.0, 0.4, 32.38], [6.89, 4.27, 31.01], [9.26, 2.93, 31.0], [7.64, 2.76, 31.02], [10.03, 1.41, 31.02], [8.93, 5.26, 29.6], [7.21, 1.93, 29.68], [9.66, 3.75, 29.62], [8.03, 0.41, 29.73], [6.89, 4.25, 28.38], [9.27, 2.87, 28.28], [7.63, 2.75, 28.34], [10.01, 1.39, 28.34], [5.07, 3.22, 42.93], [3.1, 9.82, 42.93], [5.63, 1.8, 43.1], [3.91, 8.52, 43.1], [2.86, 2.26, 41.83], [5.2, 0.9, 41.83], [3.6, 0.73, 41.8], [5.98, 9.5, 41.8], [4.88, 3.26, 40.43], [3.19, 10.0, 40.43], [5.62, 1.74, 40.44], [3.96, 8.49, 40.44], [2.85, 2.25, 39.1], [5.21, 0.9, 39.1], [3.6, 0.73, 39.1], [5.98, 9.5, 39.1], [4.87, 3.26, 37.75], [3.19, 10.0, 37.75], [5.62, 1.74, 37.75], [3.95, 8.49, 37.75], [2.85, 2.25, 36.4], [5.21, 0.9, 36.4], [3.6, 0.73, 36.4], [5.98, 9.5, 36.4], [4.87, 3.26, 35.05], [3.19, 10.0, 35.05], [5.62, 1.74, 35.05], [3.95, 8.49, 35.05], [2.85, 2.25, 33.7], [5.21, 0.9, 33.7], [3.6, 0.73, 33.7], [5.98, 9.5, 33.7], [4.86, 3.26, 32.36], [3.19, 10.0, 32.38], [5.61, 1.74, 32.36], [3.95, 8.49, 32.37], [2.84, 2.26, 31.01], [5.21, 0.89, 31.03], [3.59, 0.73, 31.04], [5.99, 9.5, 31.05], [4.86, 3.24, 29.67], [3.17, 9.97, 29.74], [5.59, 1.75, 29.68], [3.96, 8.5, 29.68], [2.79, 2.17, 28.3], [5.12, 0.79, 28.41], [3.5, 0.68, 28.41], [6.05, 9.61, 28.48]], "relaxed_positions_A": [[8.97, 1.0, 7.3], [1.14, 9.11, 7.3], [8.58, 6.89, 8.51], [1.54, 3.21, 8.51], [6.22, 2.24, 8.19], [3.9, 7.87, 8.2], [0.0, 10.11, 8.13], [3.36, 2.31, 8.7], [6.75, 7.79, 8.7], [1.97, 7.25, 8.13], [8.15, 2.86, 8.13], [9.19, 9.02, 9.2], [0.92, 1.1, 9.21], [2.46, 5.1, 9.36], [7.65, 5.0, 9.36], [3.31, 10.02, 9.83], [6.8, 0.09, 9.83], [4.95, 3.21, 9.78], [5.17, 6.89, 9.78], [1.92, 8.06, 10.11], [8.2, 2.05, 10.11], [9.6, 6.61, 10.45], [0.51, 3.51, 10.45], [4.98, 8.79, 10.7], [5.13, 1.32, 10.69], [6.86, 6.84, 11.4], [3.25, 3.27, 11.4], [9.95, 1.7, 11.38], [0.16, 8.41, 11.38], [8.11, 5.15, 11.42], [2.0, 4.96, 11.42], [7.62, 9.94, 11.78], [2.49, 0.17, 11.78], [3.97, 6.05, 12.18], [6.15, 4.06, 12.19], [3.29, 1.82, 13.03], [6.83, 8.29, 13.03], [1.35, 7.56, 13.05], [8.76, 2.56, 13.05], [5.06, 5.06, 13.18], [8.76, 7.56, 13.3], [1.35, 2.56, 13.3], [6.83, 1.82, 13.33], [3.29, 8.29, 13.33], [4.03, 4.03, 14.2], [6.08, 6.08, 14.2], [7.61, 0.12, 14.53], [2.5, 9.99, 14.53], [8.29, 4.9, 14.95], [1.82, 5.21, 14.95], [9.96, 8.34, 15.0], [0.15, 1.77, 15.0], [7.04, 3.08, 15.16], [3.08, 7.04, 15.16], [4.93, 1.35, 15.68], [5.18, 8.76, 15.68], [9.99, 3.71, 15.73], [0.12, 6.4, 15.73], [1.98, 1.98, 16.25], [8.13, 8.13, 16.25], [4.9, 6.83, 16.41], [5.21, 3.29, 16.41], [3.23, 0.15, 16.46], [6.88, 9.96, 16.46], [2.56, 4.93, 16.88], [7.56, 5.18, 16.88], [9.09, 1.02, 17.21], [1.02, 9.09, 17.21], [8.34, 6.88, 18.08], [1.77, 3.23, 18.08], [6.4, 2.5, 18.11], [3.71, 7.61, 18.11], [0.0, 0.0, 18.23], [3.71, 2.5, 18.36], [6.4, 7.61, 18.36], [1.77, 6.88, 18.39], [8.34, 3.23, 18.39], [9.09, 9.09, 19.26], [1.02, 1.02, 19.26], [2.56, 5.18, 19.58], [7.56, 4.93, 19.58], [3.23, 9.96, 20.0], [6.88, 0.15, 20.0], [4.9, 3.29, 20.06], [5.21, 6.83, 20.06], [1.98, 8.13, 20.21], [8.13, 1.98, 20.21], [9.99, 6.4, 20.73], [0.12, 3.71, 20.73], [4.93, 8.76, 20.79], [5.18, 1.35, 20.79], [7.04, 7.04, 21.31], [3.08, 3.08, 21.31], [9.96, 1.77, 21.46], [0.15, 8.34, 21.46], [8.29, 5.21, 21.52], [1.82, 4.9, 21.52], [7.61, 9.92, 21.95], [2.52, 0.21, 21.96], [4.16, 6.22, 22.12], [5.97, 3.91, 22.14], [3.31, 1.9, 23.16], [6.84, 8.19, 23.2], [1.38, 7.53, 23.02], [8.8, 2.5, 23.11], [5.09, 5.09, 23.11], [8.75, 7.55, 23.76], [1.42, 2.61, 23.75], [6.91, 1.71, 23.29], [3.25, 8.37, 23.25], [3.81, 4.39, 24.08], [6.35, 5.86, 24.05], [7.31, 10.11, 24.67], [2.96, 0.03, 24.63], [8.06, 4.7, 25.87], [1.88, 5.57, 25.35], [9.27, 8.15, 25.82], [0.56, 1.86, 25.59], [7.12, 2.7, 25.3], [2.9, 7.38, 25.19], [5.38, 1.31, 26.9], [4.43, 8.6, 26.94], [9.61, 3.37, 26.67], [0.25, 6.45, 26.57], [2.3, 2.15, 26.69], [7.55, 7.4, 26.65], [5.13, 6.7, 26.2], [4.55, 3.2, 26.23], [2.66, 9.53, 26.63], [7.35, 0.96, 26.61], [3.46, 5.34, 26.79], [6.15, 4.53, 26.92], [1.02, 1.18, 42.94], [9.16, 7.78, 42.94], [1.58, 9.87, 43.11], [9.97, 6.49, 43.11], [8.92, 0.22, 41.84], [1.15, 8.98, 41.84], [9.66, 8.8, 41.81], [1.93, 7.47, 41.81], [0.82, 1.22, 40.44], [9.25, 7.96, 40.44], [1.57, 9.81, 40.45], [10.02, 6.46, 40.45], [8.91, 0.21, 39.11], [1.16, 8.98, 39.11], [9.66, 8.8, 39.11], [1.93, 7.47, 39.11], [0.82, 1.22, 37.76], [9.25, 7.97, 37.76], [1.57, 9.81, 37.76], [10.02, 6.46, 37.76], [8.91, 0.21, 36.41], [1.16, 8.98, 36.41], [9.66, 8.8, 36.41], [1.93, 7.47, 36.41], [0.82, 1.22, 35.06], [9.25, 7.97, 35.06], [1.57, 9.81, 35.06], [10.02, 6.46, 35.06], [8.91, 0.21, 33.71], [1.16, 8.98, 33.71], [9.66, 8.8, 33.71], [1.93, 7.47, 33.71], [0.83, 1.24, 32.37], [9.24, 7.95, 32.37], [1.57, 9.82, 32.39], [10.02, 6.45, 32.35], [8.92, 0.22, 31.09], [1.16, 8.96, 31.09], [9.66, 8.79, 31.03], [1.93, 7.46, 31.02], [0.82, 1.26, 29.67], [9.21, 7.91, 29.67], [1.55, 9.81, 29.73], [10.0, 6.46, 29.61], [9.15, 0.16, 28.67], [1.04, 8.74, 28.72], [9.66, 8.85, 28.37], [1.89, 7.53, 28.37], [7.09, 9.27, 42.94], [5.12, 5.76, 42.94], [7.64, 7.85, 43.11], [5.92, 4.46, 43.11], [4.88, 8.31, 41.84], [7.22, 6.95, 41.84], [5.61, 6.78, 41.81], [7.99, 5.45, 41.81], [6.89, 9.31, 40.44], [5.2, 5.94, 40.44], [7.63, 7.79, 40.45], [5.98, 4.43, 40.45], [4.87, 8.3, 39.11], [7.23, 6.95, 39.11], [5.61, 6.78, 39.11], [7.99, 5.44, 39.11], [6.89, 9.31, 37.76], [5.21, 5.94, 37.76], [7.64, 7.79, 37.76], [5.97, 4.43, 37.76], [4.87, 8.3, 36.41], [7.23, 6.95, 36.41], [5.61, 6.78, 36.41], [7.99, 5.44, 36.41], [6.89, 9.31, 35.06], [5.21, 5.94, 35.06], [7.64, 7.79, 35.06], [5.97, 4.43, 35.06], [4.87, 8.3, 33.71], [7.23, 6.95, 33.71], [5.61, 6.78, 33.71], [7.99, 5.44, 33.71], [6.89, 9.31, 32.38], [5.21, 5.94, 32.36], [7.64, 7.78, 32.36], [5.97, 4.43, 32.36], [4.88, 8.3, 31.03], [7.23, 6.93, 30.99], [5.61, 6.78, 31.01], [8.0, 5.44, 30.99], [6.93, 9.32, 29.71], [5.2, 5.95, 29.63], [7.65, 7.77, 29.63], [5.95, 4.43, 29.66], [5.02, 8.43, 28.42], [7.3, 6.9, 28.23], [5.65, 6.88, 28.35], [7.99, 5.4, 28.28], [3.05, 7.25, 42.94], [1.07, 3.73, 42.94], [3.6, 5.83, 43.11], [1.88, 2.44, 43.11], [0.83, 6.29, 41.84], [3.17, 4.93, 41.84], [1.57, 4.76, 41.81], [3.95, 3.42, 41.81], [2.85, 7.29, 40.44], [1.16, 3.92, 40.44], [3.59, 5.77, 40.45], [1.93, 2.41, 40.45], [0.82, 6.28, 39.11], [3.18, 4.93, 39.11], [1.57, 4.76, 39.11], [3.95, 3.42, 39.11], [2.84, 7.29, 37.76], [1.16, 3.92, 37.76], [3.59, 5.77, 37.76], [1.93, 2.41, 37.76], [0.82, 6.28, 36.41], [3.18, 4.93, 36.41], [1.57, 4.76, 36.41], [3.95, 3.42, 36.41], [2.84, 7.29, 35.06], [1.16, 3.92, 35.06], [3.59, 5.77, 35.06], [1.93, 2.41, 35.06], [0.82, 6.28, 33.71], [3.18, 4.93, 33.71], [1.57, 4.76, 33.71], [3.95, 3.42, 33.71], [2.84, 7.28, 32.36], [1.16, 3.93, 32.35], [3.59, 5.77, 32.35], [1.93, 2.42, 32.36], [0.82, 6.27, 30.98], [3.17, 4.94, 30.99], [1.56, 4.76, 31.0], [3.94, 3.43, 31.01], [2.87, 7.28, 29.63], [1.14, 3.96, 29.59], [3.6, 5.77, 29.62], [1.91, 2.42, 29.64], [0.87, 6.26, 28.22], [3.09, 4.88, 28.31], [1.53, 4.83, 28.34], [3.89, 3.37, 28.34], [9.11, 5.23, 42.94], [7.14, 1.71, 42.94], [9.67, 3.81, 43.11], [7.95, 0.42, 43.11], [6.9, 4.27, 41.84], [9.24, 2.91, 41.84], [7.64, 2.74, 41.81], [10.02, 1.4, 41.81], [8.91, 5.27, 40.44], [7.23, 1.89, 40.44], [9.66, 3.74, 40.45], [8.0, 0.39, 40.45], [6.89, 4.26, 39.11], [9.25, 2.91, 39.11], [7.64, 2.74, 39.11], [10.02, 1.4, 39.11], [8.91, 5.27, 37.76], [7.23, 1.9, 37.76], [9.66, 3.75, 37.76], [7.99, 0.39, 37.76], [6.89, 4.26, 36.41], [9.25, 2.91, 36.41], [7.64, 2.74, 36.41], [10.02, 1.4, 36.41], [8.91, 5.27, 35.06], [7.23, 1.9, 35.06], [9.66, 3.75, 35.06], [7.99, 0.39, 35.06], [6.89, 4.26, 33.71], [9.25, 2.91, 33.71], [7.64, 2.74, 33.71], [10.02, 1.4, 33.71], [8.91, 5.26, 32.35], [7.22, 1.91, 32.37], [9.66, 3.75, 32.35], [7.99, 0.39, 32.39], [6.88, 4.26, 31.01], [9.25, 2.92, 30.99], [7.63, 2.74, 31.02], [10.02, 1.4, 31.03], [8.93, 5.24, 29.59], [7.21, 1.93, 29.67], [9.65, 3.73, 29.62], [8.03, 0.4, 29.73], [6.89, 4.23, 28.37], [9.26, 2.85, 28.26], [7.63, 2.74, 28.33], [10.0, 1.38, 28.34], [5.07, 3.2, 42.94], [3.1, 9.8, 42.94], [5.62, 1.78, 43.11], [3.9, 8.51, 43.11], [2.85, 2.24, 41.84], [5.19, 0.89, 41.84], [3.59, 0.71, 41.81], [5.97, 9.49, 41.81], [4.87, 3.24, 40.44], [3.18, 9.98, 40.44], [5.61, 1.72, 40.45], [3.95, 8.48, 40.45], [2.84, 2.23, 39.11], [5.21, 0.89, 39.11], [3.59, 0.71, 39.11], [5.97, 9.49, 39.11], [4.87, 3.24, 37.76], [3.18, 9.99, 37.76], [5.61, 1.72, 37.76], [3.95, 8.48, 37.76], [2.84, 2.23, 36.41], [5.21, 0.89, 36.41], [3.59, 0.71, 36.41], [5.97, 9.49, 36.41], [4.87, 3.24, 35.06], [3.18, 9.99, 35.06], [5.61, 1.72, 35.06], [3.95, 8.48, 35.06], [2.84, 2.23, 33.71], [5.21, 0.89, 33.71], [3.59, 0.71, 33.71], [5.97, 9.49, 33.71], [4.86, 3.25, 32.36], [3.19, 9.99, 32.38], [5.61, 1.73, 32.37], [3.95, 8.47, 32.37], [2.83, 2.25, 31.0], [5.21, 0.89, 31.03], [3.59, 0.72, 31.04], [5.98, 9.49, 31.06], [4.85, 3.23, 29.66], [3.17, 9.96, 29.74], [5.59, 1.74, 29.68], [3.96, 8.49, 29.69], [2.78, 2.16, 28.29], [5.13, 0.79, 28.4], [3.51, 0.67, 28.41], [6.05, 9.59, 28.48]], "largest_force_eV_per_A": 0.061}, "notes_on_the_results": {"warnings": ["The joined cell has rearranged, moving an atom of O in Bi₁₂GeO₂₀ by 1.6 Å, and another search could end elsewhere.", "Alone, the slab of Bi₁₂GeO₂₀ has rearranged, moving an atom of O by 2.0 Å. Its bare levels are that slab's, and the work is measured against it.", "The method joins the film to the table's slab again only where under 0.5 J/m² of work is left, so this joined cell is the search's own, and may not be the lowest. A lower one would have a higher work, and could have another line-up and dipole.", "The comparison with measurements had each search's own bare slabs and joined cell, so it doesn't test a work that is found this way.", "The comparison with measurements had no search of the whole zone, and took every spin–orbit shift from r²SCAN, so it doesn't test how the edges of Bi₁₂GeO₂₀ are found here."]}, "run_times": ["structure search with the learned potential PET-MAD and D3 (372 atoms): 1,878 s on 16 vCPUs (AMD EPYC).", "r²SCAN+rVV10 potentials and edges of a bulk crystal in our DFT code, 2 runs (4 to 33 atoms): 3 to 10 s each on 16 vCPUs (AMD EPYC).", "HSE06 band edges of a bulk crystal in our DFT code (33 atoms): 19 s on 60 vCPUs (AMD EPYC).", "HSE06 band edges of a bulk crystal in our DFT code (4 atoms): 4 s on 16 vCPUs (AMD EPYC).", "r²SCAN+rVV10 relaxation of a slab in our DFT code, 5 runs (132 to 372 atoms): 106 to 1,564 s each on 16 vCPUs (AMD EPYC, Intel Xeon).", "r²SCAN+rVV10 single point of a slab in our DFT code, 5 runs (132 to 372 atoms): 38 to 452 s each on 16 vCPUs (AMD EPYC, Intel Xeon).", "r²SCAN+rVV10 single point of the table's slab in our DFT code (132 atoms): 62 s on 16 vCPUs (Intel Xeon).", "HSE06 band edges of Bi₁₂GeO₂₀, at listed points and over the zone, in our DFT code (33 atoms): 41 s on 16 vCPUs (AMD EPYC).", "HSE06 band edges of Bi₁₂GeO₂₀ over the zone, without and with spin–orbit coupling, each started from r²SCAN, in our DFT code (33 atoms): 782 s on 16 vCPUs (Intel Xeon).", "HSE06 band edges of BeO, at listed points and over the zone, in our DFT code (4 atoms): 6 s on 16 vCPUs (AMD EPYC)."]}